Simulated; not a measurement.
{"formula": "PbGd2Si2S8", "space_group": "Cc", "property": "orbital make-up of the electronic states", "method": {"name": "r²SCAN, with Löwdin's projections of the states", "program": "our DFT code", "known_error": "In our tests on 61 crystals, our DFT code and VASP agreed within 0.05 eV on a centre and 1 point on a share nine times in ten, but another choice of orbitals often changes a share by 10 to 60% of itself, and typically moves a centre by 0.1 eV, or by 0.3 for an early metal's d and 0.7 for a metal's p."}, "notes": ["Our DFT code projects the states on free atoms' orbitals, made orthogonal by Löwdin's method, and our own script averages over energy, so counts and shares are approximate.", "A shell's centre is the mean energy of the middle 80% of its filled states, over all its element's atoms, and its marks are the means around their 10% and 90% points. Its count includes its share of the bonds, so a formally empty shell has one too.", "r²SCAN puts Gd's filled 4f states about 3 eV too high, and its empty ones too low.", "Energies are from the valence-band top, and states are counted down to −12 eV, or −17 for Pb 6s, Pb 6p, Gd 5d, Si 3p and S 3p. A shell may have gaps between its marks, so its centre is a mean and needn't be a level. Weight in a distant band can pull a mark far out, and the centre too.", "The shares of the highest filled and the lowest empty state are means over any states that are degenerate with them. Those within 0.3 eV can differ, since a flatter band nearby can outweigh that state.", "The rest of the states lies in shells that aren't named, such as most elements' outer s, or in no orbital, as between the atoms. Most metals' empty p shells aren't projected on, so their neighbours' counts and shares take in part of that weight.", "The d shell of Gd is wide enough to take in part of the neighbours' states, so its weight in the filled states can be too high.", "These states are calculated without spin–orbit coupling, which would split Gd 4f and Pb 6p.", "The remaining notes are on the crystal's structure and ground state.", "The gap in r²SCAN is typically 20 to 30% too narrow, by our tests.", "With spin–orbit coupling a gap in r²SCAN is usually too narrow, so it needn't be nearer the real one than the gap without.", "r²SCAN can choose the wrong magnetic order, or give one to a crystal that really has none."], "caution": "The crystal's structure or ground state is in some doubt; see the notes after the results.", "structure": {"cell": {"a": 15.252, "b": 9.06, "c": 10.039, "beta": 119.29}, "sites": [["Pb", "4a", 0, 0.0779, 0], ["Gd", "4a", 0.1671, 0.4393, 0.4828], ["Gd", "4a", 0.3221, 0.0988, 0.9913], ["Si", "4a", 0.0793, 0.2694, 0.7178], ["Si", "4a", 0.2546, 0.2355, 0.2619], ["S", "4a", 0.0993, 0.0597, 0.8224], ["S", "4a", 0.1091, 0.3249, 0.1767], ["S", "4a", 0.2275, 0.3508, 0.7926], ["S", "4a", 0.2583, 0.0147, 0.1969], ["S", "4a", 0.3242, 0.2402, 0.5039], ["S", "4a", 0.3264, 0.3646, 0.165], ["S", "4a", 0.498, 0.0907, 0.2854], ["S", "4a", 0.4998, 0.231, 0.9754]], "relaxed_in": "r²SCAN", "starting_structure": "a guess, made by putting other elements into another crystal's structure, and relaxing or resizing it with learned potentials"}, "values": {"filled_shells": {"Pb 6s": {"electrons_per_atom": 2.0, "centre_eV": -6.69, "lower_mark_eV": -8.2, "upper_mark_eV": -1.3}, "Pb 6p": {"electrons_per_atom": 1.4, "centre_eV": null, "lower_mark_eV": null, "upper_mark_eV": -1.0}, "Gd 5d": {"electrons_per_atom": 1.7, "centre_eV": null, "lower_mark_eV": null, "upper_mark_eV": -0.8}, "Gd 4f": {"electrons_per_atom": 7.1, "centre_eV": -4.63, "lower_mark_eV": -4.7, "upper_mark_eV": -4.5}, "Si 3p": {"electrons_per_atom": 2.2, "centre_eV": null, "lower_mark_eV": null, "upper_mark_eV": -2.8}, "S 3p": {"electrons_per_atom": 4.7, "centre_eV": -2.21, "lower_mark_eV": -4.9, "upper_mark_eV": -0.5}}, "shares_within_0.3_eV_of_the_valence_band_top_percent": {"S 3p": 87, "Gd 5d": 4, "Pb 6s": 3, "Pb 6p": 2, "Gd 4f": 1, "Si 3p": 1, "the rest": 3}, "shares_within_0.3_eV_of_the_conduction_band_bottom_percent": {"Gd 4f": 96, "Gd 5d": 1, "S 3p": 1, "Pb 6p": 1, "the rest": 1}, "shares_of_the_highest_filled_state_percent": {"S 3p": 87, "Pb 6s": 4, "Gd 5d": 3, "Pb 6p": 2, "Si 3p": 1, "Gd 4f": 1, "the rest": 3}, "shares_of_the_lowest_empty_state_percent": {"Gd 4f": 91, "Gd 5d": 3, "Pb 6p": 2, "S 3p": 1, "Si 3p": 1, "the rest": 3}}, "ground_state": {"method": "r²SCAN", "program": "our DFT code", "energy_above_hull_meV_per_atom": 0, "magnetic_order": "antiferromagnetic", "kind_of_order_is_decided_in_this_method": false}, "notes_on_the_results": {"notes": ["Part of Pb 6p lies far down, among the s bands, which pull its lower mark down to −11.8 eV, and can pull its centre too, which comes out at −3.45 eV, so neither is given as a value.", "Part of Gd 5d lies far down, among the s bands, which pull its lower mark down to −12.0 eV, and can pull its centre too, which comes out at −3.39 eV, so neither is given as a value.", "Part of Si 3p lies far down, among the s bands, which pull its lower mark down to −12.4 eV, and can pull its centre too, which comes out at −6.84 eV, so neither is given as a value.", "The remaining notes are on the crystal's structure and ground state.", "The magnetic order is undecided, since the lowest states are too close to rank with confidence."]}, "run_times": {"this_property": ["Our DFT code, r²SCAN single point with density of states (26 atoms, 48 k-points, 448-point k-mesh for the density of states, spin-polarised): 25 min on 16 vCPUs (Intel Xeon)."]}}